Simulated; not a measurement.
{"formula": "W13Mn3", "space_group": "Amm2", "property": "Bader charges", "method": {"name": "r²SCAN, with Bader's analysis of the density", "program": "our DFT code", "known_error": "In our tests on over 100 crystals, our DFT code's and VASP's mean charges of an element differed by 0.01 e in the median, and by about 0.3 e at most, in perchlorates, where our DFT code's match a calculation with all the electrons."}, "notes": ["Sites are numbered by element in the order of the structure's list, and are given only where an element's atoms differ by 0.05 e or more.", "A Bader charge is not an oxidation state: in a salt it's usually smaller, and in an alloy it also counts how the atoms share the space.", "Our own script averages the atoms' charges, and gives any maximum of the density on a bond between two like atoms of a non-metal or metalloid to those atoms.", "Electrons between the atoms, as in an electride, count as an atom's unless the density has a maximum there.", "The values leave out spin–orbit coupling.", "The remaining notes are on the crystal's structure and ground state.", "r²SCAN can give a metal moments that are too large, or that the real one lacks, and can choose the wrong order."], "structure": {"cell": {"a": 6.29, "b": 8.809, "c": 8.863}, "sites": [["W", "2a", 0, 0, -0.0044], ["W", "2a", 0, 0, 0.5], ["W", "2b", 0.5, 0, 0.4973], ["W", "4c", 0.2517, 0, 0.2448], ["W", "4d", 0, 0.2509, 0.2466], ["W", "4e", 0.5, 0.2533, 0.2476], ["W", "8f", 0.2501, 0.251, 0.496], ["Mn", "2b", 0.5, 0, -0.0054], ["Mn", "4c", 0.2482, 0, 0.7458]], "relaxed_in": "r²SCAN", "starting_structure": "a guess, made by putting other elements into a known structure and scaling its cell"}, "values": {"mean_charges_e": {"W": -0.05, "Mn": 0.2}, "charges_of_unlike_sites_e": {"W1": -0.11, "W2": -0.01, "W3": -0.01, "W4": 0.02, "W5": -0.01, "W6": -0.1, "W7": -0.07, "Mn1": 0.23, "Mn2": 0.18}, "mean_basin_volumes_Å3": {"W": 16.2, "Mn": 11.9}}, "ground_state": {"method": "r²SCAN", "program": "our DFT code", "energy_above_hull_meV_per_atom": 113, "magnetic_order": "ferromagnetic"}, "run_times": {"this_property": ["Our DFT code, r²SCAN single point with Bader charges (16 atoms, 384 k-points, spin-polarised): 3.0 min on 16 vCPUs (Intel Xeon)."]}}